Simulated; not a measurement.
{"formula": "Pd(SeO3)2", "space_group": "P2_1/c", "property": "infrared spectrum", "method": {"name": "r²SCAN, from the harmonic vibrations at Γ and the Born charges", "program": "dft", "known_error": "In our tests of r²SCAN on 200 measured infrared and Raman lines of 41 crystals, half of the frequencies were within 1.6% and nine in ten within 7%, soft ones worst, but no intensity was compared with a measurement."}, "notes": ["By symmetry, the optical modes are 12Ag + 12Bg, seen in Raman spectra alone; and 14Au + 13Bu, seen in infrared spectra alone.", "Only a few kinds of bond are examined in naming a mode's motion, so it may also stretch others.", "The lines are at their harmonic, transverse frequencies. Stability away from Γ wasn't calculated. Intensities are areas, averaged over directions and for a mole of the formula as it's written. A relative one has the largest as 100, and is null where symmetry forbids the line. Brackets give the direction of the field that is absorbed. Only the main shares of the kinetic energy are given.", "The remaining notes are on the crystal's structure and ground state.", "In our tests on compounds of Rh, Ir, Pd, Pt or Au with oxygen or a halogen, the gap in r²SCAN was typically 30 to 50% narrower than HSE06's, which may itself be too wide."], "caution": "Some of these results are doubtful; see the notes after them.", "structure": {"cell": {"a": 5.167, "b": 6.817, "c": 8.926, "beta": 124.27}, "sites": [["Pd", "2a", 0, 0, 0], ["Se", "4e", 0.3226, 0.1797, 0.8078], ["O", "4e", 0.1991, 0.0801, 0.2573], ["O", "4e", 0.2847, 0.7319, 0.5816], ["O", "4e", 0.3181, 0.166, 1.0007]], "relaxed_in": "r²SCAN", "starting_structure": "a guess, made by putting other elements into another crystal's structure, and relaxing or resizing it with learned potentials"}, "values": {"infrared_active_lines": 27, "strongest_line_cm-1": 646, "its_intensity_km_per_mol": 1757, "total_intensity_km_per_mol": 7193, "highest_polar_longitudinal_frequency_cm-1": 794, "lines": [{"frequency_cm-1": 77, "symmetry": "Ag", "relative_intensity": null, "raman_active": true, "kinetic_energy": "Se 62%, O 38%", "motion": "shifts SeO₃ groups"}, {"frequency_cm-1": 89, "symmetry": "Au (∥ b)", "relative_intensity": 0, "raman_active": false, "kinetic_energy": "Se 42%, Pd 31%, O 27%"}, {"frequency_cm-1": 125, "symmetry": "Bg", "relative_intensity": null, "raman_active": true, "kinetic_energy": "Se 64%, O 36%", "motion": "shifts SeO₃ groups"}, {"frequency_cm-1": 133, "symmetry": "Au (∥ b)", "relative_intensity": 0, "raman_active": false, "kinetic_energy": "Se 65%, O 21%", "motion": "shifts SeO₃ groups"}, {"frequency_cm-1": 135, "symmetry": "Ag", "relative_intensity": null, "raman_active": true, "kinetic_energy": "Se 75%, O 25%", "motion": "shifts SeO₃ groups"}, {"frequency_cm-1": 139, "symmetry": "Bu (⊥ b)", "relative_intensity": 2, "raman_active": false, "kinetic_energy": "Pd 50%, O 41%"}, {"frequency_cm-1": 142, "symmetry": "Bg", "relative_intensity": null, "raman_active": true, "kinetic_energy": "Se 74%, O 26%", "motion": "shifts SeO₃ groups"}, {"frequency_cm-1": 143, "symmetry": "Bu (⊥ b)", "relative_intensity": 0, "raman_active": false, "kinetic_energy": "Se 74%, O 23%", "motion": "shifts SeO₃ groups"}, {"frequency_cm-1": 158, "symmetry": "Bg", "relative_intensity": null, "raman_active": true, "kinetic_energy": "Se 65%, O 35%", "motion": "shifts SeO₃ groups"}, {"frequency_cm-1": 167, "symmetry": "Ag", "relative_intensity": null, "raman_active": true, "kinetic_energy": "Se 70%, O 30%", "motion": "shifts SeO₃ groups"}, {"frequency_cm-1": 196, "symmetry": "Au (∥ b)", "relative_intensity": 0, "raman_active": false, "kinetic_energy": "Pd 44%, O 32%, Se 24%"}, {"frequency_cm-1": 211, "symmetry": "Ag", "relative_intensity": null, "raman_active": true, "kinetic_energy": "O 81%, Se 19%", "motion": "turns SeO₃ groups"}, {"frequency_cm-1": 213, "symmetry": "Bg", "relative_intensity": null, "raman_active": true, "kinetic_energy": "O 77%, Se 23%"}, {"frequency_cm-1": 220, "symmetry": "Bu (⊥ b)", "relative_intensity": 6, "raman_active": false, "kinetic_energy": "O 55%, Se 31%", "motion": "turns SeO₃ groups"}, {"frequency_cm-1": 221, "symmetry": "Au (∥ b)", "relative_intensity": 0, "raman_active": false, "kinetic_energy": "O 48%, Se 26%, Pd 26%"}, {"frequency_cm-1": 240, "symmetry": "Au (∥ b)", "relative_intensity": 5, "raman_active": false, "kinetic_energy": "O 38%, Se 34%, Pd 27%"}, {"frequency_cm-1": 242, "symmetry": "Bg", "relative_intensity": null, "raman_active": true, "kinetic_energy": "O 94%", "motion": "turns SeO₃ groups"}, {"frequency_cm-1": 244, "symmetry": "Bu (⊥ b)", "relative_intensity": 0, "raman_active": false, "kinetic_energy": "O 86%", "motion": "turns SeO₃ groups"}, {"frequency_cm-1": 254, "symmetry": "Au (∥ b)", "relative_intensity": 0, "raman_active": false, "kinetic_energy": "O 89%", "motion": "turns SeO₃ groups"}, {"frequency_cm-1": 264, "symmetry": "Ag", "relative_intensity": null, "raman_active": true, "kinetic_energy": "O 94%", "motion": "turns SeO₃ groups"}, {"frequency_cm-1": 280, "symmetry": "Bu (⊥ b)", "relative_intensity": 0, "raman_active": false, "kinetic_energy": "Pd 55%, Se 27%, O 19%"}, {"frequency_cm-1": 297, "symmetry": "Au (∥ b)", "relative_intensity": 2, "raman_active": false, "kinetic_energy": "O 58%, Pd 37%"}, {"frequency_cm-1": 301, "symmetry": "Ag", "relative_intensity": null, "raman_active": true, "kinetic_energy": "O 93%"}, {"frequency_cm-1": 321, "symmetry": "Bg", "relative_intensity": null, "raman_active": true, "kinetic_energy": "O 95%"}, {"frequency_cm-1": 328, "symmetry": "Bu (⊥ b)", "relative_intensity": 12, "raman_active": false, "kinetic_energy": "O 69%, Pd 27%"}, {"frequency_cm-1": 338, "symmetry": "Bu (⊥ b)", "relative_intensity": 6, "raman_active": false, "kinetic_energy": "O 50%, Pd 40%"}, {"frequency_cm-1": 344, "symmetry": "Au (∥ b)", "relative_intensity": 1, "raman_active": false, "kinetic_energy": "O 59%, Pd 32%"}, {"frequency_cm-1": 477, "symmetry": "Bg", "relative_intensity": null, "raman_active": true, "kinetic_energy": "O 91%"}, {"frequency_cm-1": 480, "symmetry": "Ag", "relative_intensity": null, "raman_active": true, "kinetic_energy": "O 93%"}, {"frequency_cm-1": 487, "symmetry": "Ag", "relative_intensity": null, "raman_active": true, "kinetic_energy": "O 93%", "motion": "stretches Pd–O"}, {"frequency_cm-1": 497, "symmetry": "Bg", "relative_intensity": null, "raman_active": true, "kinetic_energy": "O 94%", "motion": "bends SeO₃ groups"}, {"frequency_cm-1": 531, "symmetry": "Bu (⊥ b)", "relative_intensity": 5, "raman_active": false, "kinetic_energy": "O 81%, Pd 15%", "motion": "stretches Pd–O"}, {"frequency_cm-1": 539, "symmetry": "Au (∥ b)", "relative_intensity": 17, "raman_active": false, "kinetic_energy": "O 83%", "motion": "stretches Pd–O"}, {"frequency_cm-1": 544, "symmetry": "Bu (⊥ b)", "relative_intensity": 28, "raman_active": false, "kinetic_energy": "O 81%, Pd 17%", "motion": "stretches Pd–O"}, {"frequency_cm-1": 550, "symmetry": "Au (∥ b)", "relative_intensity": 2, "raman_active": false, "kinetic_energy": "O 78%, Pd 19%", "motion": "stretches Pd–O"}, {"frequency_cm-1": 554, "symmetry": "Ag", "relative_intensity": null, "raman_active": true, "kinetic_energy": "O 85%", "motion": "bends SeO₃ groups"}, {"frequency_cm-1": 568, "symmetry": "Bg", "relative_intensity": null, "raman_active": true, "kinetic_energy": "O 89%", "motion": "bends SeO₃ groups"}, {"frequency_cm-1": 610, "symmetry": "Au (∥ b)", "relative_intensity": 0, "raman_active": false, "kinetic_energy": "O 82%"}, {"frequency_cm-1": 611, "symmetry": "Bu (⊥ b)", "relative_intensity": 91, "raman_active": false, "kinetic_energy": "O 83%", "motion": "stretches Se–O antisymmetrically"}, {"frequency_cm-1": 632, "symmetry": "Au (∥ b)", "relative_intensity": 36, "raman_active": false, "kinetic_energy": "O 82%", "motion": "stretches Se–O antisymmetrically"}, {"frequency_cm-1": 632, "symmetry": "Bu (⊥ b)", "relative_intensity": 50, "raman_active": false, "kinetic_energy": "O 83%", "motion": "stretches Pd–O"}, {"frequency_cm-1": 646, "symmetry": "Bu (⊥ b)", "relative_intensity": 100, "raman_active": false, "kinetic_energy": "O 86%", "motion": "stretches Se–O antisymmetrically"}, {"frequency_cm-1": 649, "symmetry": "Au (∥ b)", "relative_intensity": 42, "raman_active": false, "kinetic_energy": "O 86%", "motion": "stretches Se–O antisymmetrically"}, {"frequency_cm-1": 693, "symmetry": "Ag", "relative_intensity": null, "raman_active": true, "kinetic_energy": "O 90%", "motion": "stretches Se–O antisymmetrically"}, {"frequency_cm-1": 698, "symmetry": "Bg", "relative_intensity": null, "raman_active": true, "kinetic_energy": "O 88%", "motion": "stretches Se–O antisymmetrically"}, {"frequency_cm-1": 709, "symmetry": "Ag", "relative_intensity": null, "raman_active": true, "kinetic_energy": "O 88%", "motion": "stretches Se–O antisymmetrically"}, {"frequency_cm-1": 733, "symmetry": "Bg", "relative_intensity": null, "raman_active": true, "kinetic_energy": "O 86%", "motion": "stretches Se–O antisymmetrically"}, {"frequency_cm-1": 787, "symmetry": "Ag", "relative_intensity": null, "raman_active": true, "kinetic_energy": "O 92%", "motion": "stretches Se–O symmetrically"}, {"frequency_cm-1": 789, "symmetry": "Bu (⊥ b)", "relative_intensity": 0, "raman_active": false, "kinetic_energy": "O 91%", "motion": "stretches Se–O symmetrically"}, {"frequency_cm-1": 794, "symmetry": "Au (∥ b)", "relative_intensity": 0, "raman_active": false, "kinetic_energy": "O 91%", "motion": "stretches Se–O symmetrically"}, {"frequency_cm-1": 805, "symmetry": "Bg", "relative_intensity": null, "raman_active": true, "kinetic_energy": "O 91%", "motion": "stretches Se–O symmetrically"}]}, "ground_state": {"method": "r²SCAN", "program": "dft", "energy_above_hull_meV_per_atom": 0, "magnetic_order": "none"}, "notes_on_the_results": {"notes": ["The second strongest line, at 611 cm⁻¹, is 91% as strong as the strongest, so a small error could make them change places.", "The Born charges, as means over directions and each element's atoms, are 3.24 for Pd, 3.46 for Se and −1.69 for O. A line's dipole needn't follow from the mean Born charges, since their principal values run from 2.34 to 3.92 for Pd, from 1.23 to 4.87 for Se and from −3.94 to −0.43 for O."]}, "run_times": {"this_property": ["r²SCAN DFPT Γ-point phonons, permittivity and Born charges with their ground state (18 atoms, 60 k-points, further k-points of its own for the field's response): 73 s on 16 vCPUs (Intel Xeon)."]}}